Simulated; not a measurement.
{"material": "Im-3m Li(110) on R-3 CaMgC₂O₆(10-14)", "family": "metals on semiconductors and insulators", "design": {"substrate": "CaMgC2O6", "film": "Li", "fit": 1}, "method": "One abrupt interface between two stoichiometric slabs in vacuum, at 0 K, with the film strained to the substrate. Indices are on the axes of each space group's standard setting. Each crystal was relaxed beforehand in r²SCAN+rVV10 in VASP. The learned potential PET-MAD ranked its faces and endings, and with D3 chose the arrangement, and but for magnetic metals and some other magnets set the film's thinning and inner displacements and each slab's far face, which DFT holds as they are. r²SCAN+rVV10 in our DFT code (PAW, 480 eV, dipole correction) relaxed up to 6 Å on each side of the interface, and the same atoms of each slab alone, for up to three pairs of endings. The values are those of the pair with the highest work of separation less the cost of its two cuts, which is the potential's less what the bare slabs gain in DFT. Band edges are those of the unstrained bulk crystals in HSE06, plus any spin–orbit shift from r²SCAN in VASP, lined up by the atoms' potentials in each slab's middle, and followed to the interface along any field there.", "check_against_measurements": {"summary": "The barriers were compared with published measurements on 249 pairs, whatever face was measured and with a pair's two barriers related by its measured gap, and were 0.45 eV off for electrons and 0.53 for holes (root mean square), with the largest misses on wide gaps. Their differences between two substrates under one metal beat predicting none, though for electrons only narrowly without the gaps of over 5 eV, but those between two metals on one substrate didn't: they were 0.44 eV off against 0.38, though 70% of those measured at 0.2 eV or more had the right sign. The works were compared with those of 62 pairs, mostly from liquid drops on ceramics or glass and then raised by 28% (the median by which the solid metals' calculated surface energies exceed their liquids' measured surface tensions), and were 0.76 J/m² too high on average, most of all on nitrides, SiC and diamond, and their differences were worse than predicting none (1.04 against 0.54 J/m²). The dipole is unchecked. Where two metals' barriers were calculated to differ by 0.65 eV or more, the measured difference was typically a third of that, so a ranking of metals is the calculation's, and may not hold in real contacts. The 25 electron barriers that were calculated at 0.6 eV or less, with 1.5 eV or more for holes, were 0.5 eV too low on average. About a fifth of the library was added after this comparison: most of its magnets, ordered alloys and semimetals, every crystal of over 24 atoms, and those with Pr, Nd or a noble gas. Eleven electron barriers with those metals, seven of them Cr's, were then 0.77 eV off, or 0.43 without Cr on BN, which was 2.2 eV too low. Three more were stopped unfinished.", "properties": {"electron barrier": {"bar": "missed, with an error in a change of substrate of 0.63 eV, against a bar of 0.40 and 1.31 for predicting no change", "least_change_taken_as_resolved": "0.65 eV"}, "hole barrier": {"bar": "missed, with an error in a change of substrate of 0.80 eV, against a bar of 0.40 and 1.71 for predicting no change", "least_change_taken_as_resolved": "0.8 eV"}}, "failed": {"a barrier's change between two metals on one substrate": "an error of 0.44 eV, against a bar of 0.40 and 0.38 for predicting no change", "work of separation": "an error in a change of 1.04 J/m², against a bar of 0.45 and 0.54 for predicting no change"}}, "known_limit": "Against measurements of liquid metals on crystals with a gap, this method's works of separation did worse than predicting no change. They are those of ideal, clean faces, and can be many times the measured ones, above all on diamond, SiC and nitrides. Our DFT code often warns that a k-mesh, which is shifted off Γ, lacks the crystal's symmetry. For 107 bulk crystals with that warning, the HSE06 gaps were within 0.1 eV of VASP's. Its effect on the slabs is untested.", "warnings": ["Nothing tests how far the two crystals would react in time, or whether this interface could be grown. Other faces, endings or oxygen contents can give very different values."], "substrate": {"formula": "CaMgC2O6", "space_group": "R-3", "lattice_lengths_A": [4.799, 4.799, 15.788], "face": "(10-14)", "cells_in_the_ending": 1, "outer_planes_before_relaxing": "O₂, CaMgC₂O₂ at 0.9 Å, O₂ at 1.7 Å, O₂ at 3.0 Å", "on_the_relaxed_bare_face": "each element's outermost atom lies at a depth of 0.0 Å for O, 0.6 Å for C, 0.8 Å for Ca and 0.9 Å for Mg", "hse06_gap_eV": 7.2, "r2scan_rvv10_gap_without_spin_orbit_coupling_eV": 5.84, "spin_orbit_coupling_included": false, "bare_ionisation_energy_eV": 7.96, "bare_electron_affinity_eV": 0.77}, "film": {"formula": "Li", "space_group": "Im-3m", "lattice_lengths_A": [3.474, 3.474, 3.474], "face": "(110)", "cells_in_the_ending": 1, "outer_planes_before_relaxing": "Li, Li at 2.5 Å", "note": "The lattice lengths are the unstrained crystal's, and the bare levels the strained film's.", "bare_work_function_eV": 3.29}, "fit": "13 cells of Li(110) on 3 of CaMgC₂O₆(10-14), with [1-1-5] along [3-2-1-1], in 110.0 Å² and 275 atoms; the film is strained by +0.9% and −1.7% in the plane and −0.1% along its normal", "values": {"electron_barrier_eV": 1.32, "hole_barrier_eV": 5.88, "work_of_separation_J_per_m2": 0.45, "shortest_distance_across_A": 1.95, "interface_dipole_eV": 1.21}, "standard_errors": {}, "definitions": {"electron_barrier_eV": "The substrate's conduction edge less the Fermi level.", "hole_barrier_eV": "The Fermi level less the substrate's valence edge.", "work_of_separation_J_per_m2": "The energy to part the interface into two relaxed slabs, with the film still strained.", "shortest_distance_across_A": "The shortest distance between an atom of the substrate and one of the film.", "interface_dipole_eV": "How far joining raises the film's levels against the substrate's, from where a common vacuum level puts them."}, "search": ["the learned potential PET-MAD, with D3's dispersion, relaxed 32 placings, and has a work of separation of 0.77 J/m² for this one", "CaMgC₂O₆ ends, before relaxing and in one cell of its face, in O₂, CaMgC₂O₂ at 0.9 Å, O₂ at 1.7 Å, O₂ at 3.0 Å"], "other_endings": [], "bonding": "shortest distance across 1.95 Å (Li–O, the film's atom first); contacts within 1.17 times their covalent radii and 0.7 Å of both atoms' shortest: Li–O 8.2 per nm² at 1.95–2.18 Å, Li–Ca 1.8 per nm² at 3.48–3.53 Å", "structure": {"cell_A": [[4.799, 7.642, 0.0], [-9.598, 7.642, 0.0], [0.0, 0.0, 44.8]], "symbols": "O O C O Ca Mg O C O O O O C O Ca Mg O C O O O O C O Ca Mg O C O O O O C O Ca Mg O C O O O O C O Ca Mg O C O O O O C O Ca Mg O C O O O O C O Ca Mg O C O O O O C O Ca Mg O C O O O O C O Ca Mg O C O O O O C O Ca Mg O C O O O O C O Ca Mg O C O O O O C O Ca Mg O C O O O O C O Ca Mg O C O O O O C O Ca Mg O C O O O O C O Ca Mg O C O O O O C O Ca Mg O C O O O O C O Ca Mg O C O O O O C O Ca Mg O C O O O O C O Ca Mg O C O O O O C O Ca Mg O C O O O O C O Ca Mg O C O O Li Li Li Li Li Li Li Li Li Li Li Li Li Li Li Li Li Li Li Li Li Li Li Li Li Li Li Li Li Li Li Li Li Li Li Li Li Li Li Li Li Li Li Li Li Li Li Li Li Li Li Li Li Li Li Li Li Li Li Li Li Li Li Li Li", "substrate_atoms": 210, "positions_from_the_learned_potential_A": [[-2.84, 13.5, 7.29], [-1.47, 9.82, 7.43], [-7.12, 6.81, 7.94], [-3.58, 10.36, 7.96], [-4.76, 4.79, 8.08], [0.03, 8.69, 8.2], [-5.82, 6.94, 7.97], [-2.3, 10.48, 8.12], [-7.85, 7.63, 8.63], [-1.87, 11.34, 8.99], [-0.49, 8.95, 10.13], [-4.03, 12.79, 10.28], [0.02, 9.85, 10.9], [-6.07, 5.79, 10.9], [-2.42, 7.85, 10.92], [-2.39, 11.69, 10.93], [-3.51, 9.96, 10.98], [-4.8, 5.87, 11.02], [-0.75, 10.6, 11.6], [-4.28, 14.35, 11.84], [-2.91, 11.99, 12.92], [-1.63, 8.14, 13.17], [-2.4, 12.86, 13.73], [-3.68, 8.78, 13.78], [0.0, 10.87, 13.81], [-4.8, 7.05, 13.81], [-5.92, 5.32, 13.84], [-2.4, 8.88, 13.9], [-3.17, 13.6, 14.45], [-1.89, 9.75, 14.7], [-5.31, 7.36, 15.79], [-4.03, 11.16, 16.04], [0.0, 8.23, 16.59], [-1.28, 11.8, 16.64], [-7.2, 6.24, 16.67], [-2.4, 10.06, 16.67], [-3.52, 8.33, 16.7], [-4.8, 4.25, 16.76], [-0.77, 8.97, 17.31], [-4.29, 12.76, 17.56], [-2.91, 10.38, 18.65], [-6.43, 6.53, 18.9], [-2.4, 11.25, 19.45], [-8.48, 7.17, 19.51], [0.0, 9.26, 19.54], [-4.8, 5.44, 19.54], [-1.12, 11.35, 19.57], [-7.2, 7.27, 19.62], [-3.17, 11.99, 20.18], [-1.89, 8.14, 20.42], [-5.23, 5.77, 21.58], [-4.08, 9.5, 21.78], [-4.8, 6.62, 22.43], [-1.28, 10.22, 22.47], [-2.36, 12.33, 22.29], [-2.42, 8.47, 22.36], [-8.33, 6.75, 22.55], [-0.01, 10.3, 22.54], [-5.62, 7.35, 23.11], [-4.22, 11.21, 23.19], [-3.01, 8.92, 24.41], [-1.74, 12.61, 24.76], [-2.55, 9.72, 25.28], [-3.78, 13.25, 25.44], [-4.78, 7.57, 25.27], [-4.8, 11.53, 25.0], [-1.28, 9.82, 25.5], [-2.49, 13.35, 25.5], [-3.34, 10.45, 26.02], [-6.77, 6.6, 26.28], [1.96, 5.86, 7.29], [-6.27, 9.82, 7.43], [2.48, 6.81, 7.94], [1.22, 2.72, 7.96], [-4.76, 12.43, 8.08], [-4.76, 8.69, 8.2], [3.77, 6.94, 7.97], [-7.1, 10.48, 8.12], [1.75, 7.63, 8.63], [-6.66, 11.34, 8.99], [-5.29, 8.95, 10.13], [0.77, 5.15, 10.28], [-4.78, 9.85, 10.9], [3.53, 5.79, 10.9], [-7.22, 7.85, 10.92], [2.41, 4.05, 10.93], [1.29, 2.31, 10.98], [-4.8, 13.51, 11.02], [-5.55, 10.6, 11.6], [0.52, 6.71, 11.84], [1.89, 4.35, 12.92], [-6.43, 8.14, 13.17], [2.4, 5.22, 13.73], [-8.48, 8.78, 13.78], [-4.8, 10.87, 13.81], [-4.8, 14.69, 13.81], [-5.92, 12.96, 13.84], [-7.2, 8.88, 13.9], [1.63, 5.96, 14.45], [-6.69, 9.75, 14.7], [4.29, 7.36, 15.79], [0.77, 3.51, 16.04], [-4.8, 8.23, 16.59], [-6.08, 11.8, 16.64], [2.4, 6.24, 16.67], [-7.2, 10.06, 16.67], [-8.32, 8.33, 16.7], [-4.8, 11.89, 16.76], [-5.57, 8.97, 17.31], [0.51, 5.12, 17.56], [-7.71, 10.38, 18.65], [3.17, 6.53, 18.9], [-7.2, 11.25, 19.45], [1.12, 7.17, 19.51], [-4.8, 9.26, 19.54], [-4.8, 13.08, 19.54], [-5.92, 11.35, 19.57], [2.4, 7.27, 19.62], [1.63, 4.34, 20.18], [-6.69, 8.14, 20.42], [-5.25, 13.37, 21.53], [0.76, 1.92, 21.84], [-4.79, 14.26, 22.32], [-6.07, 10.23, 22.47], [2.37, 4.68, 22.3], [-7.18, 8.48, 22.37], [1.25, 6.76, 22.58], [-4.79, 10.3, 22.48], [3.98, 7.36, 22.98], [0.54, 3.55, 23.34], [-7.65, 8.86, 24.52], [3.09, 4.92, 24.65], [-7.19, 9.72, 25.35], [1.15, 5.66, 25.5], [-0.07, 0.08, 25.05], [0.02, 3.89, 25.23], [-5.91, 9.81, 25.56], [2.44, 5.64, 25.48], [1.61, 2.84, 26.01], [3.07, 6.4, 26.32], [-2.84, 5.86, 7.29], [-1.47, 2.17, 7.43], [-2.32, 6.81, 7.94], [1.22, 10.36, 7.96], [0.04, 4.79, 8.08], [0.03, 1.05, 8.2], [-1.02, 6.94, 7.97], [-2.3, 2.84, 8.12], [-3.05, 7.63, 8.63], [-1.87, 3.7, 8.99], [-0.49, 1.31, 10.13], [-4.03, 5.15, 10.28], [0.02, 2.21, 10.9], [-1.27, 5.79, 10.9], [2.37, 7.85, 10.92], [-2.39, 4.05, 10.93], [1.29, 9.96, 10.98], [0.0, 5.87, 11.02], [-0.75, 2.96, 11.6], [-4.28, 6.71, 11.84], [-2.91, 4.35, 12.92], [3.17, 8.14, 13.17], [-2.4, 5.22, 13.73], [1.12, 8.78, 13.78], [-0.0, 3.23, 13.81], [0.0, 7.05, 13.81], [-1.12, 5.32, 13.84], [2.4, 8.88, 13.9], [-3.17, 5.96, 14.45], [-1.89, 2.11, 14.7], [-0.51, 7.36, 15.79], [-4.03, 3.51, 16.04], [-0.0, 0.59, 16.59], [-1.28, 4.15, 16.64], [-2.4, 6.24, 16.67], [-2.4, 2.42, 16.67], [1.28, 8.33, 16.7], [0.0, 4.25, 16.76], [-0.77, 1.33, 17.31], [-4.29, 5.12, 17.56], [-2.91, 2.74, 18.65], [-1.63, 6.53, 18.9], [-2.4, 3.61, 19.45], [-3.68, 7.17, 19.51], [-0.0, 1.61, 19.54], [0.0, 5.44, 19.54], [-1.12, 3.7, 19.57], [-2.4, 7.27, 19.62], [-3.17, 4.34, 20.18], [2.91, 8.14, 20.42], [-0.47, 5.76, 21.58], [0.75, 9.55, 21.83], [-0.02, 6.64, 22.38], [-1.27, 2.57, 22.5], [-2.41, 4.65, 22.33], [2.41, 8.48, 22.34], [-3.54, 6.72, 22.68], [0.01, 2.67, 22.56], [-0.83, 7.38, 23.06], [-4.27, 3.53, 23.33], [2.17, 8.67, 24.5], [-1.73, 4.81, 24.77], [-2.39, 1.91, 25.4], [-3.68, 5.44, 25.67], [0.03, 7.81, 25.13], [-0.05, 11.46, 25.2], [-1.15, 2.13, 25.75], [-2.4, 5.64, 25.47], [1.43, 10.15, 25.98], [-1.88, 6.71, 25.95], [-2.18, 13.19, 37.51], [-3.47, 12.01, 35.15], [-2.18, 13.18, 32.74], [-3.52, 12.04, 30.07], [-6.53, 5.57, 27.99], [-5.14, 13.78, 37.51], [-6.42, 12.59, 35.15], [-5.14, 13.77, 32.74], [-6.37, 12.49, 30.23], [-5.18, 13.64, 27.7], [1.14, 9.66, 37.51], [-0.15, 8.48, 35.15], [1.14, 9.66, 32.74], [-0.16, 8.34, 30.03], [1.08, 9.79, 27.87], [-1.82, 10.25, 37.51], [-3.1, 9.07, 35.15], [-1.81, 10.25, 32.74], [-2.9, 9.27, 30.34], [-1.92, 10.28, 27.56], [-4.77, 10.84, 37.51], [-6.05, 9.65, 35.15], [-4.77, 10.83, 32.74], [-6.06, 9.6, 30.2], [-4.75, 10.11, 27.44], [1.88, 3.79, 37.51], [0.59, 2.6, 35.15], [1.88, 3.78, 32.74], [0.59, 2.57, 30.35], [1.88, 3.36, 27.86], [1.51, 6.72, 37.51], [0.22, 5.54, 35.15], [1.51, 6.72, 32.74], [0.52, 5.6, 30.53], [1.64, 6.51, 27.78], [-1.45, 7.31, 37.51], [-2.73, 6.13, 35.15], [-1.44, 7.31, 32.74], [-2.66, 6.08, 30.46], [-1.69, 7.22, 27.8], [-4.4, 7.9, 37.51], [-5.68, 6.72, 35.15], [-4.4, 7.89, 32.74], [-5.93, 6.6, 30.6], [-4.35, 7.66, 28.87], [-7.35, 8.49, 37.51], [-8.64, 7.3, 35.15], [-7.35, 8.48, 32.74], [-8.71, 7.34, 30.16], [-7.26, 7.93, 27.72], [-1.08, 4.37, 37.51], [-2.36, 3.19, 35.15], [-1.08, 4.37, 32.74], [-2.41, 3.08, 30.4], [-0.88, 4.58, 28.7], [-4.03, 4.96, 37.51], [-0.51, 11.42, 35.15], [-4.03, 4.95, 32.74], [-0.43, 11.45, 30.07], [-3.71, 5.04, 27.72], [-0.71, 1.43, 37.51], [2.81, 7.89, 35.15], [-0.71, 1.43, 32.74], [2.83, 7.89, 30.2], [-0.79, 1.86, 27.74]], "relaxed_positions_A": [[-2.84, 13.5, 7.29], [-1.47, 9.82, 7.43], [-7.12, 6.81, 7.94], [-3.58, 10.36, 7.96], [-4.76, 4.79, 8.08], [0.03, 8.69, 8.2], [-5.82, 6.94, 7.97], [-2.3, 10.48, 8.12], [-7.85, 7.63, 8.63], [-1.87, 11.34, 8.99], [-0.49, 8.95, 10.13], [-4.03, 12.79, 10.28], [0.02, 9.85, 10.9], [-6.07, 5.79, 10.9], [-2.42, 7.85, 10.92], [-2.39, 11.69, 10.93], [-3.51, 9.96, 10.98], [-4.8, 5.87, 11.02], [-0.75, 10.6, 11.6], [-4.28, 14.35, 11.84], [-2.91, 11.99, 12.92], [-1.63, 8.14, 13.17], [-2.4, 12.86, 13.73], [-3.68, 8.78, 13.78], [0.0, 10.87, 13.81], [-4.8, 7.05, 13.81], [-5.92, 5.32, 13.84], [-2.4, 8.88, 13.9], [-3.17, 13.6, 14.45], [-1.89, 9.75, 14.7], [-5.31, 7.36, 15.79], [-4.03, 11.16, 16.04], [0.0, 8.23, 16.59], [-1.28, 11.8, 16.64], [-7.2, 6.24, 16.67], [-2.4, 10.06, 16.67], [-3.52, 8.33, 16.7], [-4.8, 4.25, 16.76], [-0.77, 8.97, 17.31], [-4.29, 12.76, 17.56], [-2.91, 10.38, 18.65], [-6.43, 6.53, 18.9], [-2.4, 11.25, 19.45], [-8.48, 7.17, 19.51], [0.0, 9.26, 19.54], [-4.8, 5.44, 19.54], [-1.12, 11.35, 19.57], [-7.2, 7.27, 19.62], [-3.17, 11.99, 20.18], [-1.89, 8.14, 20.42], [-5.31, 5.76, 21.55], [-4.05, 9.55, 21.74], [-4.8, 6.63, 22.36], [-1.29, 10.18, 22.38], [-2.38, 12.28, 22.4], [-2.42, 8.46, 22.41], [-8.31, 6.7, 22.41], [-0.02, 10.27, 22.51], [-5.56, 7.34, 23.1], [-4.31, 11.19, 23.21], [-3.01, 8.89, 24.35], [-1.75, 12.55, 24.69], [-2.55, 9.67, 25.25], [-3.8, 13.23, 25.26], [-4.8, 7.65, 25.41], [-4.86, 11.46, 25.13], [-1.28, 9.75, 25.46], [-2.52, 13.33, 25.38], [-3.36, 10.32, 26.01], [-6.81, 6.56, 26.17], [1.96, 5.86, 7.29], [-6.27, 9.82, 7.43], [2.48, 6.81, 7.94], [1.22, 2.72, 7.96], [-4.76, 12.43, 8.08], [-4.76, 8.69, 8.2], [3.77, 6.94, 7.97], [-7.1, 10.48, 8.12], [1.75, 7.63, 8.63], [-6.66, 11.34, 8.99], [-5.29, 8.95, 10.13], [0.77, 5.15, 10.28], [-4.78, 9.85, 10.9], [3.53, 5.79, 10.9], [-7.22, 7.85, 10.92], [2.41, 4.05, 10.93], [1.29, 2.31, 10.98], [-4.8, 13.51, 11.02], [-5.55, 10.6, 11.6], [0.52, 6.71, 11.84], [1.89, 4.35, 12.92], [-6.43, 8.14, 13.17], [2.4, 5.22, 13.73], [-8.48, 8.78, 13.78], [-4.8, 10.87, 13.81], [-4.8, 14.69, 13.81], [-5.92, 12.96, 13.84], [-7.2, 8.88, 13.9], [1.63, 5.96, 14.45], [-6.69, 9.75, 14.7], [4.29, 7.36, 15.79], [0.77, 3.51, 16.04], [-4.8, 8.23, 16.59], [-6.08, 11.8, 16.64], [2.4, 6.24, 16.67], [-7.2, 10.06, 16.67], [-8.32, 8.33, 16.7], [-4.8, 11.89, 16.76], [-5.57, 8.97, 17.31], [0.51, 5.12, 17.56], [-7.71, 10.38, 18.65], [3.17, 6.53, 18.9], [-7.2, 11.25, 19.45], [1.12, 7.17, 19.51], [-4.8, 9.26, 19.54], [-4.8, 13.08, 19.54], [-5.92, 11.35, 19.57], [2.4, 7.27, 19.62], [1.63, 4.34, 20.18], [-6.69, 8.14, 20.42], [-5.31, 13.39, 21.5], [0.75, 1.91, 21.76], [-4.79, 14.25, 22.29], [-6.1, 10.19, 22.35], [2.39, 4.65, 22.38], [-7.21, 8.44, 22.43], [1.26, 6.71, 22.41], [-4.82, 10.29, 22.44], [4.05, 7.35, 23.01], [0.49, 3.54, 23.25], [-7.82, 8.79, 24.39], [3.11, 4.93, 24.61], [-7.27, 9.68, 25.15], [1.1, 5.62, 25.28], [-0.14, 0.04, 25.24], [-0.03, 3.86, 25.22], [-5.98, 9.74, 25.21], [2.38, 5.62, 25.42], [1.61, 2.82, 25.87], [2.93, 6.32, 26.35], [-2.84, 5.86, 7.29], [-1.47, 2.17, 7.43], [-2.32, 6.81, 7.94], [1.22, 10.36, 7.96], [0.04, 4.79, 8.08], [0.03, 1.05, 8.2], [-1.02, 6.94, 7.97], [-2.3, 2.84, 8.12], [-3.05, 7.63, 8.63], [-1.87, 3.7, 8.99], [-0.49, 1.31, 10.13], [-4.03, 5.15, 10.28], [0.02, 2.21, 10.9], [-1.27, 5.79, 10.9], [2.37, 7.85, 10.92], [-2.39, 4.05, 10.93], [1.29, 9.96, 10.98], [0.0, 5.87, 11.02], [-0.75, 2.96, 11.6], [-4.28, 6.71, 11.84], [-2.91, 4.35, 12.92], [3.17, 8.14, 13.17], [-2.4, 5.22, 13.73], [1.12, 8.78, 13.78], [0.0, 3.23, 13.81], [0.0, 7.05, 13.81], [-1.12, 5.32, 13.84], [2.4, 8.88, 13.9], [-3.17, 5.96, 14.45], [-1.89, 2.11, 14.7], [-0.51, 7.36, 15.79], [-4.03, 3.51, 16.04], [0.0, 0.59, 16.59], [-1.28, 4.15, 16.64], [-2.4, 6.24, 16.67], [-2.4, 2.42, 16.67], [1.28, 8.33, 16.7], [0.0, 4.25, 16.76], [-0.77, 1.33, 17.31], [-4.29, 5.12, 17.56], [-2.91, 2.74, 18.65], [-1.63, 6.53, 18.9], [-2.4, 3.61, 19.45], [-3.68, 7.17, 19.51], [0.0, 1.61, 19.54], [0.0, 5.44, 19.54], [-1.12, 3.7, 19.57], [-2.4, 7.27, 19.62], [-3.17, 4.34, 20.18], [2.91, 8.14, 20.42], [-0.55, 5.77, 21.53], [0.76, 9.55, 21.77], [-0.02, 6.63, 22.32], [-1.29, 2.55, 22.37], [-2.43, 4.62, 22.42], [2.4, 8.44, 22.38], [-3.52, 6.73, 22.44], [-0.01, 2.65, 22.47], [-0.76, 7.38, 23.06], [-4.31, 3.47, 23.33], [2.02, 8.6, 24.39], [-1.66, 4.91, 24.65], [-2.42, 1.93, 25.17], [-3.72, 5.57, 25.15], [0.0, 7.75, 25.27], [-0.04, 11.5, 25.32], [-1.17, 2.17, 25.31], [-2.45, 5.73, 25.26], [1.48, 10.18, 25.85], [-1.99, 6.72, 25.92], [-2.15, 13.11, 37.69], [-3.43, 11.93, 35.33], [-2.15, 13.11, 32.92], [-3.56, 11.99, 30.27], [-6.57, 5.35, 27.97], [-5.1, 13.7, 37.69], [-6.39, 12.52, 35.33], [-5.1, 13.69, 32.92], [-6.45, 12.4, 30.32], [-5.28, 13.51, 27.88], [1.17, 9.59, 37.69], [-0.11, 8.4, 35.33], [1.17, 9.58, 32.92], [-0.07, 8.37, 29.87], [1.45, 9.93, 27.78], [-1.78, 10.17, 37.69], [-3.07, 8.99, 35.33], [-1.78, 10.17, 32.92], [-2.86, 9.1, 30.52], [-1.51, 10.08, 27.59], [-4.74, 10.76, 37.69], [-6.02, 9.58, 35.33], [-4.73, 10.75, 32.92], [-6.06, 9.51, 30.28], [-4.23, 10.35, 27.88], [1.91, 3.71, 37.69], [0.63, 2.52, 35.33], [1.91, 3.7, 32.92], [0.66, 2.65, 30.62], [2.05, 3.17, 27.78], [1.54, 6.65, 37.69], [0.26, 5.46, 35.33], [1.54, 6.64, 32.92], [0.38, 5.65, 30.6], [1.69, 6.59, 27.95], [-1.41, 7.23, 37.69], [-2.7, 6.05, 35.33], [-1.41, 7.23, 32.92], [-2.62, 6.08, 30.65], [-1.8, 7.0, 27.84], [-4.37, 7.82, 37.69], [-5.65, 6.64, 35.33], [-4.36, 7.81, 32.92], [-5.81, 6.45, 30.7], [-4.42, 7.69, 28.87], [-7.32, 8.41, 37.69], [-8.6, 7.22, 35.33], [-7.32, 8.4, 32.92], [-8.67, 7.26, 30.29], [-7.31, 7.76, 27.79], [-1.04, 4.29, 37.69], [-2.33, 3.11, 35.33], [-1.04, 4.29, 32.92], [-2.41, 3.06, 30.56], [-0.8, 4.37, 28.65], [-4.0, 4.88, 37.69], [-0.48, 11.34, 35.33], [-3.99, 4.88, 32.92], [-0.63, 11.22, 30.29], [-3.9, 4.9, 28.45], [-0.67, 1.36, 37.69], [2.84, 7.81, 35.33], [-0.67, 1.35, 32.92], [2.78, 7.78, 30.52], [-0.54, 1.39, 28.47]], "largest_force_eV_per_A": 0.069}, "run_times": ["structure search with the learned potential PET-MAD and D3 (275 atoms): 988 s on 16 vCPUs (Intel Xeon).", "r²SCAN+rVV10 potentials and edges of a bulk crystal in our DFT code (10 atoms): 6 s on 16 vCPUs (AMD EPYC).", "HSE06 band edges of a bulk crystal in our DFT code (10 atoms): 7 s on 16 vCPUs (Intel Xeon).", "r²SCAN+rVV10 relaxation of a slab in our DFT code, 2 runs (210 to 275 atoms): 376 to 2,322 s each on 16 vCPUs (Intel Xeon).", "r²SCAN+rVV10 single point of a slab in our DFT code (275 atoms): 492 s on 60 vCPUs (Intel Xeon).", "r²SCAN+rVV10 single point of a slab in our DFT code, 2 runs (65 to 210 atoms): 21 to 646 s each on 16 vCPUs (Intel Xeon).", "r²SCAN+rVV10 relaxation of a slab in our DFT code (65 atoms): 79 s on 16 vCPUs (Intel Xeon)."]}